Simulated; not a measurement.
{"material": "One layer of PtS₂ on one layer of CuGaP₂Se₆, relaxed from polar starts", "method": "Plane-wave PAW DFT in VASP, with static nuclei and a dipole correction, for a free-standing stack. It's relaxed in r²SCAN+rVV10 at 600 eV and 6×6 k-points, and again in each of rev-vdW-DF2 and optB86b-vdW, on that method's own lattice. The cell has √3×√3 of the semiconductor, on its own lattice, over 1×1 of the polar layer, which is strained to fit it. Their lattices are 30° apart. HSE06-D3(BJ) gives single points on the r²SCAN+rVV10 structures, at 450 eV and 3×3 k-points. Levels are generalised Kohn–Sham ones, on the mesh and the lines of symmetry, or for HSE06 on its mesh and at the main method's edges and valleys. Spin–orbit coupling is left out unless it's named, and starts with spin were tried in r²SCAN+rVV10. Each layer's type of structure is assumed, and it may never have been made in that form. In each polarity, every registry in which the layers share a threefold axis was roughly relaxed in rev-vdW-DF2, with the semiconductor as it is and turned by 60°, and all methods take the lowest. No lower symmetry was tried. The FFT grids are set by hand, so that compared runs share them, and VASP warns wherever one is under its accurate size.", "definitions": "The binding energy is against the layers alone on the same lattice, per area of one interface, and a spacing is between the facing planes of atoms. The potential's step is the electrostatic potential in the vacuum above less that below, and so is positive where the dipole points up. An electron's vacuum level is that much higher below than above. The polarisation is the dipole per area, which is ε₀ times the step. The moved electrons are those that cross the middle of a gap as the layers are put together. A layer's edge is its highest filled or lowest empty state that lies mostly on its atoms, and is null if under 70% of that state does, if it may be a nearly free state, if the filled and empty bands cross, or if none was among the calculated bands.", "known_errors": ["These junctions weren't checked against measurements. The polar layer's strain moves its band edges, and a real junction would have a moiré in its place.", "These methods' gaps, HSE06's included, are usually under a free layer's quasiparticle gap, so they can close the gap, and move charge across it, where a real junction wouldn't."], "verdict": "At this strain the layer of CuGaP₂Se₆ isn't polar. Its Cu relaxes to its middle alone, and stays there under the semiconductor, so the two polarities' starts end alike, and only one is given. It's still called the polar layer here.", "layers_from_the_bottom": [{"layer": "CuGaP₂Se₆", "structure": "of CuInP₂S₆'s type", "r²SCAN+rVV10": {"own_lattice_constant_A": 6.317, "strain_percent": -3.29, "size_of_its_own_step_V": 0.0}}, {"layer": "PtS₂", "structure": "octahedral (T)", "r²SCAN+rVV10": {"own_lattice_constant_A": 3.527, "strain_percent": 0.0, "size_of_its_own_step_V": 0.0}}], "rev-vdW-DF2's_rough_energy_in_each_registry_meV_per_A2": [0.0], "binding_energy_meV_per_A2": {"r²SCAN+rVV10": 19.31}, "spacing_A": {"r²SCAN+rVV10": 3.09, "rev-vdW-DF2": 2.95, "optB86b-vdW": 2.96}, "potential's_step_V": {"r²SCAN+rVV10": -0.402, "rev-vdW-DF2": -0.471, "optB86b-vdW": -0.464, "HSE06-D3(BJ)": -0.267}, "electrons_moved_up_to_the_semiconductor_1e12_per_cm2": {"r²SCAN+rVV10": [12.04]}, "gap_eV": {"r²SCAN+rVV10": 0.778, "rev-vdW-DF2": 0.652, "rev-vdW-DF2 with spin–orbit coupling": 0.596, "optB86b-vdW": 0.667, "HSE06": 1.399}, "valence_and_conduction_edges_against_the_vacuum_above_eV": {"r²SCAN+rVV10": [-5.41, -4.632], "rev-vdW-DF2": [-5.525, -4.872], "rev-vdW-DF2 with spin–orbit coupling": [-5.477, -4.881], "optB86b-vdW": [-5.469, -4.802], "HSE06": [-5.758, -4.358]}, "their_places_in_the_common_cell's_folded_zone": {"r²SCAN+rVV10": ["K, with 99% and 1% on the layers from the bottom", "0.72 of the way from Γ to K, with 5% and 95% on the layers from the bottom"], "rev-vdW-DF2 with spin–orbit coupling": ["K, with 98% and 2% on the layers from the bottom", "K, with 88% and 12% on the layers from the bottom"], "HSE06": ["K, with 99% and 1% on the layers from the bottom", "0.72 of the way from Γ to K, with 4% and 96% on the layers from the bottom"]}, "alignment": {"r²SCAN+rVV10": "staggered, with the valence edge on the polar layer and the conduction edge on the semiconductor", "rev-vdW-DF2": "straddling, with the valence edge on the polar layer and the conduction edge on the polar layer", "rev-vdW-DF2 with spin–orbit coupling": "straddling, with the valence edge on the polar layer and the conduction edge on the polar layer", "optB86b-vdW": "straddling, with the valence edge on the polar layer and the conduction edge on the polar layer", "HSE06": "staggered, with the valence edge on the polar layer and the conduction edge on the semiconductor"}, "semiconductor's_valence_and_conduction_edges_over_the_polar_layer's_eV": {"r²SCAN+rVV10": [-1.14, -0.107], "rev-vdW-DF2": [-0.919, 0.064], "rev-vdW-DF2 with spin–orbit coupling": [-0.889, 0.082], "optB86b-vdW": [-0.933, 0.054], "HSE06": [-1.162, -0.189]}, "semiconductor's_edges_against_the_vacuum_below_the_polar_layer_eV": {"r²SCAN+rVV10": [-6.147, -4.229], "rev-vdW-DF2": [-5.973, -4.337], "rev-vdW-DF2 with spin–orbit coupling": [-5.903, -4.336], "optB86b-vdW": [-5.939, -4.285], "HSE06": [-6.653, -4.091]}, "r²SCAN+rVV10_structure": {"cell_A": [[5.2909, -3.0547, 0.0], [5.2909, 3.0547, 0.0], [0.0, 0.0, 24.0]], "fractional_positions": {"Cu": "0.0000 0.0000 0.3835", "Ga": "0.3333 0.3333 0.3836", "P": "0.6667 0.6667 0.4302; 0.6667 0.6667 0.3375", "Se": "0.6629 0.0147 0.4535; 0.3240 0.0138 0.3138; 0.3223 0.6629 0.4535; 0.6622 0.3240 0.3138; 0.0147 0.3223 0.4535; 0.0138 0.6622 0.3138", "S": "0.3330 0.9993 0.5823; 0.6657 0.0006 0.6862; 0.6676 0.3330 0.5823; 0.0006 0.3337 0.6862; 0.9993 0.6676 0.5823; 0.3337 0.6657 0.6862", "Pt": "0.0000 0.0000 0.6343; 0.3333 0.3333 0.6339; 0.6667 0.6667 0.6341"}}, "run_times": ["r²SCAN+rVV10 relaxation in VASP, 2 runs (3 atoms): 111 to 285 s each on 8 vCPUs (AMD EPYC).", "r²SCAN+rVV10 relaxation in VASP, 4 runs (10 atoms): 1,620 to 1,917 s each on 16 vCPUs (AMD EPYC, Intel Xeon).", "rev-vdW-DF2 relaxation in VASP, 3 runs (3 to 10 atoms): 74 to 1,882 s each on 8 vCPUs (AMD EPYC).", "rev-vdW-DF2 relaxation in VASP, 15 runs (10 to 19 atoms): 248 to 881 s each on 16 vCPUs (AMD EPYC, Intel Xeon).", "r²SCAN+rVV10 relaxation in VASP, 2 runs (19 atoms): 670 to 1,196 s each on 32 vCPUs (AMD EPYC).", "r²SCAN+rVV10 single point and bands in VASP, 2 runs (19 atoms): 712 to 1,114 s each on 32 vCPUs (AMD EPYC).", "r²SCAN+rVV10 single points in VASP (9 atoms): 446 s on 16 vCPUs (AMD EPYC).", "rev-vdW-DF2 single point and bands in VASP, 2 runs (19 atoms): 387 to 408 s each on 32 vCPUs (AMD EPYC).", "rev-vdW-DF2 single point and bands with spin–orbit coupling in VASP, 2 runs (19 atoms): 2,130 to 3,054 s each on 32 vCPUs (AMD EPYC, Intel Xeon).", "rev-vdW-DF2 single points in VASP (9 atoms): 301 s on 8 vCPUs (AMD EPYC).", "optB86b-vdW relaxation in VASP, 3 runs (3 to 10 atoms): 47 to 1,930 s each on 8 vCPUs (AMD EPYC).", "optB86b-vdW relaxation in VASP, 3 runs (10 to 19 atoms): 802 to 1,033 s each on 16 vCPUs (AMD EPYC).", "optB86b-vdW single point and bands in VASP, 2 runs (19 atoms): 663 to 776 s each on 32 vCPUs (AMD EPYC).", "optB86b-vdW single points in VASP (9 atoms): 427 s on 8 vCPUs (AMD EPYC).", "r²SCAN+rVV10 single points with spin in VASP, 2 runs (19 atoms): 1,349 to 2,031 s each on 32 vCPUs (AMD EPYC, Intel Xeon).", "r²SCAN+rVV10 single points of the layers, together and alone, in VASP, 2 runs (19 atoms): 579 to 673 s each on 32 vCPUs (AMD EPYC, Intel Xeon).", "HSE06-D3(BJ) single point in VASP, 2 runs (19 atoms): 1,124 to 1,698 s each on 32 vCPUs (AMD EPYC)."]}